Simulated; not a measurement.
{"material": "Pm-3n Mo₃Ga(100) on P4₂/mnm MnF₂(100)", "family": "metals on semiconductors and insulators", "design": {"substrate": "MnF2", "film": "Mo3Ga", "fit": 1}, "method": "One abrupt interface between two stoichiometric slabs in vacuum, at 0 K, with the film strained to the substrate. Indices are on the axes of each space group's standard setting. Each crystal was relaxed beforehand in r²SCAN+rVV10 in VASP. The learned potential PET-MAD ranked its faces and endings, and with D3 chose the arrangement, and but for magnetic metals and some other magnets set the film's thinning and inner displacements and each slab's far face, which DFT holds as they are. r²SCAN+rVV10 in our DFT code (PAW, 480 eV, dipole correction) relaxed up to 6 Å on each side of the interface, and the same atoms of each slab alone, for up to three pairs of endings. The values are those of the pair with the highest work of separation less the cost of its two cuts, which is the potential's less what the bare slabs gain in DFT. Band edges are those of the unstrained bulk crystals in HSE06, plus any spin–orbit shift from r²SCAN in VASP, lined up by the atoms' potentials in each slab's middle, and followed to the interface along any field there.", "check_against_measurements": {"summary": "The barriers were compared with published measurements on 249 pairs, whatever face was measured and with a pair's two barriers related by its measured gap, and were 0.45 eV off for electrons and 0.53 for holes (root mean square), with the largest misses on wide gaps. Their differences between two substrates under one metal beat predicting none, though for electrons only narrowly without the gaps of over 5 eV, but those between two metals on one substrate didn't: they were 0.44 eV off against 0.38, though 70% of those measured at 0.2 eV or more had the right sign. The works were compared with those of 62 pairs, mostly from liquid drops on ceramics or glass and then raised by 28% (the median by which the solid metals' calculated surface energies exceed their liquids' measured surface tensions), and were 0.76 J/m² too high on average, most of all on nitrides, SiC and diamond, and their differences were worse than predicting none (1.04 against 0.54 J/m²). The dipole is unchecked. Where two metals' barriers were calculated to differ by 0.65 eV or more, the measured difference was typically a third of that, so a ranking of metals is the calculation's, and may not hold in real contacts. The 25 electron barriers that were calculated at 0.6 eV or less, with 1.5 eV or more for holes, were 0.5 eV too low on average. About a fifth of the library was added after this comparison: most of its magnets, ordered alloys and semimetals, every crystal of over 24 atoms, and those with Pr, Nd or a noble gas. Eleven electron barriers with those metals, seven of them Cr's, were then 0.77 eV off, or 0.43 without Cr on BN, which was 2.2 eV too low. Three more were stopped unfinished.", "properties": {"electron barrier": {"bar": "missed, with an error in a change of substrate of 0.63 eV, against a bar of 0.40 and 1.31 for predicting no change", "least_change_taken_as_resolved": "0.65 eV"}, "hole barrier": {"bar": "missed, with an error in a change of substrate of 0.80 eV, against a bar of 0.40 and 1.71 for predicting no change", "least_change_taken_as_resolved": "0.8 eV"}}, "failed": {"a barrier's change between two metals on one substrate": "an error of 0.44 eV, against a bar of 0.40 and 0.38 for predicting no change", "work of separation": "an error in a change of 1.04 J/m², against a bar of 0.45 and 0.54 for predicting no change"}}, "known_limit": "Against measurements of liquid metals on crystals with a gap, this method's works of separation did worse than predicting no change. They are those of ideal, clean faces, and can be many times the measured ones, above all on diamond, SiC and nitrides.", "warnings": ["HSE06 can miss a magnet's gap by over 1 eV. It makes those of iron(III)'s and chromium(III)'s oxides too wide, and those of manganese(II)'s compounds too narrow.", "Nothing tests how far the two crystals would react in time, or whether this interface could be grown. Other faces, endings or oxygen contents can give very different values."], "substrate": {"formula": "MnF2", "space_group": "P4_2/mnm", "lattice_lengths_A": [4.835, 4.835, 3.29], "face": "(100)", "cells_in_the_ending": 1, "outer_planes_before_relaxing": "F, Mn at 0.9 Å, F at 1.9 Å, F at 2.4 Å", "on_the_relaxed_bare_face": "each element's outermost atom lies at a depth of 0.0 Å for F and 0.9 Å for Mn", "space_group_note": "The group is that without the spins. The cell was relaxed in a magnetic order of lower symmetry.", "hse06_gap_eV": 4.82, "r2scan_rvv10_gap_without_spin_orbit_coupling_eV": 2.88, "spin_orbit_coupling_included": false, "bare_ionisation_energy_eV": 7.56, "bare_electron_affinity_eV": 2.74}, "film": {"formula": "Mo3Ga", "space_group": "Pm-3n", "lattice_lengths_A": [4.935, 4.935, 4.935], "face": "(100)", "cells_in_the_ending": 1, "outer_planes_before_relaxing": "Mo, Mo₂Ga at 1.2 Å, Mo at 2.5 Å", "on_the_relaxed_bare_face": "each element's outermost atom lies at a depth of 0.0 Å for Mo and 0.9 Å for Ga", "note": "The lattice lengths are the unstrained crystal's, and the bare levels the strained film's.", "bare_work_function_eV": 4.21}, "fit": "2 cells of Mo₃Ga(100) on 3 of MnF₂(100), with [010] along [010], in 47.7 Å² and 112 atoms; the film is strained by +0.0% and −2.0% in the plane and +0.6% along its normal", "values": {"electron_barrier_eV": 2.73, "hole_barrier_eV": 2.09, "work_of_separation_J_per_m2": 1.37, "shortest_distance_across_A": 2.08, "interface_dipole_eV": -1.26}, "standard_errors": {}, "definitions": {"electron_barrier_eV": "The substrate's conduction edge less the Fermi level.", "hole_barrier_eV": "The Fermi level less the substrate's valence edge.", "work_of_separation_J_per_m2": "The energy to part the interface into two relaxed slabs, with the film still strained.", "shortest_distance_across_A": "The shortest distance between an atom of the substrate and one of the film.", "interface_dipole_eV": "How far joining raises the film's levels against the substrate's, from where a common vacuum level puts them."}, "search": ["the learned potential PET-MAD, with D3's dispersion, relaxed 32 placings of 2 pairs of endings, and has a work of separation of 1.22 J/m² for this one", "MnF₂ ends, before relaxing and in one cell of its face, in F, Mn at 0.9 Å, F at 1.9 Å, F at 2.4 Å", "Mo₃Ga ends, before relaxing and in one cell of its face, in Mo, Mo₂Ga at 1.2 Å, Mo at 2.5 Å", "the potential has no spin, and was given Zn in place of Mn", "in the search, magnetic MnF₂ kept its bulk's structure throughout"], "other_endings": ["in the same DFT with Mo₃Ga ending in Mo₂Ga, Mo at 1.2 Å, Mo₂Ga at 2.5 Å, which ranks 0.19 J/m² behind: electron barrier 2.36 eV, hole barrier 2.45 eV, dipole −0.35 eV and work of separation 1.14 J/m², with a bare work function of 4.76 eV for Mo₃Ga and Mo–F nearest across (its joined cell's furthest atom, of F, moved 0.87 Å)"], "bonding": "shortest distance across 2.08 Å (Mo–F, the film's atom first); contacts within 1.17 times their covalent radii and 0.7 Å of both atoms' shortest: Mo–F 10.5 per nm² at 2.08–2.41 Å, Ga–Mn 4.2 per nm² at 2.87 Å, Mo–Mn 8.4 per nm² at 2.87–3.22 Å", "magnetism": ["bulk MnF₂ is antiferromagnetic, with 4.6 µB on Mn, which came lowest from 7 collinear starts in VASP's r²SCAN before it was relaxed, by 15 meV for each magnetic atom; longer and non-collinear orders weren't tried, and the real crystal's may differ", "in our DFT code's spheres, which differ from VASP's, its magnetic atoms nearest the interface have 4.0 to 4.1 µB on Mn, against 4.1 µB on Mn at the bare face; inside the slab they have 4.2 µB on Mn", "MnF₂'s cells are counted as magnetic ones, and its slab's moments needn't cancel", "with spins started as in the bulk, the joined cell has −0.6 µB, and its parts 0.0"], "moments_of_the_structures_atoms_bohr_magnetons": [-0.07, -4.18, -0.02, 0.02, 4.2, 0.03, -0.03, -4.2, -0.03, 0.03, 4.2, 0.03, -0.03, -4.2, -0.03, 0.03, 4.2, 0.03, -0.03, -4.18, -0.03, 0.05, 4.04, 0.07, -0.07, -4.18, -0.02, 0.02, 4.2, 0.03, -0.03, -4.2, -0.03, 0.03, 4.2, 0.03, -0.03, -4.2, -0.03, 0.03, 4.2, 0.02, -0.03, -4.21, -0.03, 0.05, 4.04, 0.05, -0.07, -4.18, -0.02, 0.02, 4.2, 0.03, -0.03, -4.2, -0.03, 0.03, 4.2, 0.03, -0.03, -4.2, -0.03, 0.03, 4.2, 0.02, -0.04, -4.21, -0.03, 0.05, 4.11, 0.05, 0.0, -0.0, 0.0, 0.0, 0.0, 0.0, 0.0, 0.0, 0.0, 0.0, 0.0, 0.01, -0.0, 0.01, 0.0, -0.01, 0.06, -0.16, 0.0, -0.0, -0.0, 0.0, 0.0, 0.0, 0.0, 0.0, 0.0, 0.0, 0.01, -0.0, 0.0, 0.01, 0.01, -0.0, 0.0, -0.01, 0.02, -0.0, 0.0, -0.0], "structure": {"cell_A": [[0.0, 4.835, 0.0], [-9.869, 0.0, 0.0], [0.0, 0.0, 44.8]], "symbols": "F Mn F F Mn F F Mn F F Mn F F Mn F F Mn F F Mn F F Mn F F Mn F F Mn F F Mn F F Mn F F Mn F F Mn F F Mn F F Mn F F Mn F F Mn F F Mn F F Mn F F Mn F F Mn F F Mn F F Mn F Mo Mo Ga Mo Mo Mo Ga Mo Mo Mo Ga Mo Mo Mo Ga Mo Mo Mo Ga Mo Mo Mo Ga Mo Mo Mo Ga Mo Mo Mo Ga Mo Mo Mo Ga Mo Mo Mo Ga Mo", "substrate_atoms": 72, "positions_from_the_learned_potential_A": [[-6.58, 1.47, 6.85], [-4.93, 2.42, 7.8], [-6.58, 3.37, 8.74], [-4.93, 0.95, 9.27], [-6.58, 4.84, 10.21], [-4.93, 3.89, 11.16], [-6.58, 1.47, 11.68], [-4.93, 2.42, 12.63], [-6.58, 3.37, 13.58], [-4.93, 0.95, 14.1], [-6.58, 4.84, 15.05], [-4.93, 3.89, 16.0], [-6.58, 1.47, 16.52], [-4.93, 2.42, 17.47], [-6.58, 3.37, 18.41], [-4.93, 0.95, 18.94], [-6.58, 0.0, 19.88], [-4.93, 3.89, 20.83], [-6.58, 1.47, 21.35], [-4.93, 2.42, 22.3], [-6.58, 3.37, 23.25], [-4.93, 0.95, 23.77], [-6.58, 0.0, 24.72], [-4.93, 3.89, 25.67], [-3.29, 1.47, 6.85], [-1.64, 2.42, 7.8], [-3.29, 3.37, 8.74], [-1.64, 0.95, 9.27], [-3.29, 4.84, 10.21], [-1.64, 3.89, 11.16], [-3.29, 1.47, 11.68], [-1.64, 2.42, 12.63], [-3.29, 3.37, 13.58], [-1.64, 0.95, 14.1], [-3.29, 4.84, 15.05], [-1.64, 3.89, 16.0], [-3.29, 1.47, 16.52], [-1.64, 2.42, 17.47], [-3.29, 3.37, 18.41], [-1.64, 0.95, 18.94], [-3.29, 0.0, 19.88], [-1.64, 3.89, 20.83], [-3.29, 1.47, 21.35], [-1.64, 2.42, 22.3], [-3.29, 3.37, 23.25], [-1.64, 0.95, 23.77], [-3.29, 0.0, 24.72], [-1.64, 3.89, 25.67], [0.0, 1.47, 6.85], [-8.22, 2.42, 7.8], [0.0, 3.37, 8.74], [-8.22, 0.95, 9.27], [0.0, 4.84, 10.21], [-8.22, 3.89, 11.16], [0.0, 1.47, 11.68], [-8.22, 2.42, 12.63], [0.0, 3.37, 13.58], [-8.22, 0.95, 14.1], [0.0, 4.84, 15.05], [-8.22, 3.89, 16.0], [0.0, 1.47, 16.52], [-8.22, 2.42, 17.47], [0.0, 3.37, 18.41], [-8.22, 0.95, 18.94], [0.0, 0.0, 19.88], [-8.22, 3.89, 20.83], [0.0, 1.47, 21.35], [-8.22, 2.42, 22.3], [0.0, 3.37, 23.25], [-8.22, 0.95, 23.77], [0.0, 0.0, 24.72], [-8.22, 3.89, 25.67], [-4.93, 3.47, 37.6], [-4.93, 1.07, 37.6], [-2.46, 4.69, 37.95], [-2.47, 2.27, 36.72], [-3.68, 4.69, 35.38], [-1.25, 4.69, 35.37], [-4.93, 2.27, 35.29], [-2.47, 2.27, 34.16], [-4.93, 3.48, 32.9], [-4.93, 1.06, 32.9], [-2.47, 4.69, 32.9], [-2.48, 2.27, 31.69], [-3.69, 4.68, 30.41], [-1.25, 4.67, 30.45], [-4.93, 2.27, 30.44], [-2.49, 2.27, 29.15], [-4.93, 3.41, 27.86], [-4.93, 1.11, 27.98], [-2.5, 4.69, 27.95], [-2.18, 2.19, 26.79], [-9.86, 3.47, 37.6], [-9.86, 1.07, 37.6], [-7.4, 4.69, 37.95], [-7.4, 2.27, 36.72], [-8.62, 4.69, 35.38], [-6.18, 4.69, 35.37], [-9.87, 2.27, 35.29], [-7.4, 2.27, 34.16], [-9.87, 3.48, 32.9], [-9.87, 1.06, 32.9], [-7.4, 4.69, 32.9], [-7.39, 2.27, 31.69], [-8.62, 4.67, 30.45], [-6.17, 4.68, 30.42], [-9.87, 2.23, 30.47], [-7.37, 2.28, 29.15], [-9.86, 3.52, 28.16], [-9.87, 1.1, 27.91], [-7.37, 4.7, 27.95], [-7.67, 2.19, 26.8]], "relaxed_positions_A": [[-6.58, 1.47, 6.85], [-4.93, 2.42, 7.8], [-6.58, 3.37, 8.74], [-4.93, 0.95, 9.27], [-6.58, 4.84, 10.21], [-4.93, 3.89, 11.16], [-6.58, 1.47, 11.68], [-4.93, 2.42, 12.63], [-6.58, 3.37, 13.58], [-4.93, 0.95, 14.1], [-6.58, 4.84, 15.05], [-4.93, 3.89, 16.0], [-6.58, 1.47, 16.52], [-4.93, 2.42, 17.47], [-6.58, 3.37, 18.41], [-4.93, 0.95, 18.94], [-6.58, 0.0, 19.88], [-4.93, 3.78, 20.66], [-6.66, 1.4, 21.42], [-4.93, 2.37, 22.18], [-6.48, 3.56, 22.94], [-4.93, 0.87, 23.64], [-6.38, -0.15, 24.73], [-4.94, 3.14, 25.07], [-3.29, 1.47, 6.85], [-1.64, 2.42, 7.8], [-3.29, 3.37, 8.74], [-1.64, 0.95, 9.27], [-3.29, 4.84, 10.21], [-1.64, 3.89, 11.16], [-3.29, 1.47, 11.68], [-1.64, 2.42, 12.63], [-3.29, 3.37, 13.58], [-1.64, 0.95, 14.1], [-3.29, 4.84, 15.05], [-1.64, 3.89, 16.0], [-3.29, 1.47, 16.52], [-1.64, 2.42, 17.47], [-3.29, 3.37, 18.41], [-1.64, 0.95, 18.94], [-3.29, 0.0, 19.88], [-1.63, 3.81, 20.75], [-3.2, 1.4, 21.42], [-1.65, 2.49, 22.36], [-3.39, 3.56, 22.94], [-1.77, 1.03, 24.1], [-3.49, -0.16, 24.74], [-1.75, 3.37, 24.78], [0.0, 1.47, 6.85], [-8.22, 2.42, 7.8], [0.0, 3.37, 8.74], [-8.22, 0.95, 9.27], [0.0, 4.84, 10.21], [-8.22, 3.89, 11.16], [0.0, 1.47, 11.68], [-8.22, 2.42, 12.63], [0.0, 3.37, 13.58], [-8.22, 0.95, 14.1], [0.0, 4.84, 15.05], [-8.22, 3.89, 16.0], [0.0, 1.47, 16.52], [-8.22, 2.42, 17.47], [0.0, 3.37, 18.41], [-8.22, 0.95, 18.94], [0.0, 0.0, 19.88], [-8.24, 3.81, 20.74], [-0.0, 1.41, 21.55], [-8.22, 2.49, 22.36], [0.0, 3.66, 22.99], [-8.1, 1.03, 24.1], [0.0, -0.14, 24.82], [-8.11, 3.37, 24.78], [-4.93, 3.22, 37.1], [-4.92, 0.82, 37.1], [-2.46, 4.44, 37.45], [-2.46, 2.02, 36.22], [-3.68, 4.44, 34.87], [-1.25, 4.44, 34.87], [-4.93, 2.02, 34.78], [-2.46, 2.02, 33.66], [-4.93, 3.23, 32.4], [-4.93, 0.81, 32.4], [-2.46, 4.44, 32.4], [-2.47, 2.02, 31.16], [-3.7, 4.43, 29.9], [-1.24, 4.43, 29.94], [-4.93, 2.03, 29.89], [-2.46, 2.02, 28.67], [-4.93, 3.18, 27.33], [-4.93, 0.8, 27.43], [-2.47, 4.45, 27.41], [-2.24, 1.99, 26.25], [-9.86, 3.22, 37.1], [-9.86, 0.82, 37.1], [-7.39, 4.44, 37.45], [-7.4, 2.02, 36.22], [-8.62, 4.44, 34.87], [-6.18, 4.44, 34.87], [-9.86, 2.02, 34.78], [-7.4, 2.02, 33.66], [-9.87, 3.23, 32.4], [-9.86, 0.81, 32.4], [-7.4, 4.44, 32.4], [-7.39, 2.02, 31.16], [-8.62, 4.43, 29.94], [-6.17, 4.43, 29.9], [-9.87, 2.01, 29.97], [-7.4, 2.02, 28.67], [-9.87, 3.24, 27.57], [-9.87, 0.8, 27.53], [-7.39, 4.45, 27.41], [-7.62, 2.0, 26.25]], "largest_force_eV_per_A": 0.059}, "run_times": ["structure search with the learned potential PET-MAD and D3 (112 atoms): 123 s on 16 vCPUs (Intel Xeon).", "r²SCAN+rVV10 potentials and edges of a bulk crystal in our DFT code (6 atoms): 6 s on 16 vCPUs (AMD EPYC).", "HSE06 band edges of a bulk crystal in our DFT code (6 atoms): 20 s on 16 vCPUs (Intel Xeon).", "r²SCAN+rVV10 relaxation of a slab in our DFT code, 7 runs (40 to 112 atoms): 71 to 2,744 s each on 16 vCPUs (AMD EPYC, Intel Xeon).", "r²SCAN+rVV10 single point of a slab in our DFT code, 2 runs (112 atoms): 421 to 491 s each on 60 vCPUs (Intel Xeon).", "r²SCAN+rVV10 single point of a slab in our DFT code, 3 runs (40 to 72 atoms): 51 to 142 s each on 16 vCPUs (AMD EPYC)."]}